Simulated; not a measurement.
{"formula": "Ba3Rh2IrO9", "space_group": "R-3m", "property": "magnetic ground state among collinear orders", "method": {"name": "r²SCAN", "program": "dft", "known_error": "On oxides and halides that come out as metals without a U in our tests, it told rightly whether a magnet has a net moment or is an antiferromagnet in 25 of 44, and gave moments to 32 of 38 that have no magnetic order. Its competing phases and elements may have used any of our builds. Put on one zero, their energies agreed within 0.13 meV per atom in nine of ten, but about one magnetic run in fifty ended in another state."}, "notes": ["The moments are spins alone, and a site's is that within a sphere whose radius is about 0.4 of its atom's shortest bond.", "A label such as O1 counts that element's sites, in the structure's order.", "The values with spin–orbit coupling rest on a further run, with no atom moved and the spins started along c. All the others leave it out.", "Without a U, r²SCAN can turn an insulating oxide or halide with moments into a metal.", "r²SCAN can give a metal moments that are too large, or that the real one lacks, and can choose the wrong order."], "caution": "Some of these results are doubtful; see the notes after them.", "structure": {"cell": {"a": 5.774, "c": 21.695}, "sites": [["Ba", "3a", 0, 0, 0], ["Ba", "6c", 0, 0, 0.224], ["Rh", "6c", 0, 0, 0.3851], ["Ir", "3b", 0, 0, 0.5], ["O", "9e", 0.5, 0, 0], ["O", "18h", 0.1571, 0.8429, 0.5572]], "relaxed_in": "r²SCAN", "starting_structure": "a guess, made by putting other elements into another crystal's structure, and relaxing or resizing it with learned potentials"}, "values": {"magnetic_order": "ferromagnetic", "kind_of_order_is_decided_in_this_method": true, "net_moment_μB_per_formula_unit": 1.0, "magnetisation_T": 0.056, "site_moments_μB": {"Rh": 0.15, "Ir": 0.13, "O1": 0.05, "O2": 0.05}, "spin_polarisation_at_fermi_level_percent": -82, "with_spin_orbit": {"sizes_of_spin_moments_μB": {"Rh": 0.15}, "net_spin_moment_μB_per_formula_unit": 1.0}, "without_it_on_the_same_k_points": {"sizes_of_spin_moments_μB": {"Rh": 0.15}, "net_spin_moment_μB_per_formula_unit": 1.0}, "list_of_orders": [{"order": "parallel spins", "energy_meV_per_magnetic_atom": 0}, {"order": "spins opposed in all of the Rh–Rh pairs at 4.99 Å", "energy_meV_per_magnetic_atom": 5.4}, {"order": "no moments", "energy_meV_per_magnetic_atom": 8.9}]}, "ground_state": {"method": "r²SCAN", "program": "dft", "energy_above_hull_meV_per_atom": 17}, "notes_on_the_results": {"notes": ["By their coarse meshes of k-points, the list's energies can be several meV off.", "The polarisation is averaged over about 0.1 eV, and is negative since it favours the minority spin.", "The pairs that O bridges at over 140° are Rh–O–Rh at 4.02 Å (180°).", "This is the lowest state found from 14 collinear starts. The list's distances and energies, per Rh or Ir atom, are from rougher runs with fewer k-points, on the structure relaxed from parallel spins. With the full k-points, and relaxed only where that promised a gain, the best other state lies 5.3 meV per Rh or Ir atom higher.", "The Rh ions lie on a symmetry axis and, by a rough count from the net moment, may have their d level partly filled. Uniform strains that split it led to no clearly lower state, but no run started from a Jahn–Teller distortion that alternates from ion to ion. So r²SCAN could have missed a gap that needs such a distortion, or an order of the orbitals or charges.", "The majority spin has a gap of 0.11 eV, with the Fermi level within 0.05 eV of its upper edge."]}}